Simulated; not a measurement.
{"formula": "La2W2O7(TeO3)2", "space_group": "P-1", "property": "orbital make-up of the electronic states", "method": {"name": "r²SCAN, with Löwdin's projections of the states", "program": "our DFT code", "known_error": "In our tests on 61 crystals, our DFT code and VASP agreed within 0.05 eV on a centre and 1 point on a share nine times in ten, but another choice of orbitals often changes a share by 10 to 60% of itself, and typically moves a centre by 0.1 eV, or by 0.3 for an early metal's d and 0.7 for a metal's p."}, "notes": ["Our DFT code projects the states on free atoms' orbitals, made orthogonal by Löwdin's method, and our own script averages over energy, so counts and shares are approximate.", "A shell's centre is the mean energy of the middle 80% of its filled states, over all its element's atoms, and its marks are the means around their 10% and 90% points. Its count includes its share of the bonds, so a formally empty shell has one too.", "What a shell has below the lowest energy that is counted, as in the 2s bands of N, O and F, is left out, so its count can be short.", "Energies are from the valence-band top, and states are counted down to −12 eV, or −17 for Te 5s. A shell may have gaps between its marks, so its centre is a mean and needn't be a level. Weight in a distant band can pull a mark far out, and the centre too.", "The shares of the highest filled and the lowest empty state are means over any states that are degenerate with them. Those within 0.3 eV can differ, since a flatter band nearby can outweigh that state.", "The rest of the states lies in shells that aren't named, such as most elements' outer s, or in no orbital, as between the atoms. Most metals' empty p shells aren't projected on, so their neighbours' counts and shares take in part of that weight.", "The d shell of La is wide enough to take in part of the neighbours' states, so its weight in the filled states can be too high.", "The f shell of La is empty in the free atom, so its count is mixed in from other states, and its weight in the filled states depends much on the projection.", "These states are calculated without spin–orbit coupling, which would split Te 5p and W 5d.", "The remaining notes are on the crystal's structure and ground state.", "In a wide-gap oxide of Ti, V, Nb, Ta, Mo or W, the gap in r²SCAN is typically 0 to 15% below the measured edge of absorption, by our tests."], "structure": {"cell": {"a": 6.778, "b": 6.968, "c": 11.739, "alpha": 90.23, "beta": 98.26, "gamma": 93.2}, "sites": [["La", "2i", 0.1368, 0.369, 0.3674], ["La", "2i", 0.2697, 0.8694, 0.8806], ["W", "2i", 0.2543, 0.8792, 0.1888], ["W", "2i", 0.3877, 0.3775, 0.7037], ["Te", "2i", 0.253, 0.3903, 0.0505], ["Te", "2i", 0.326, 0.8191, 0.5558], ["O", "2i", 0.0052, 0.1069, 0.848], ["O", "2i", 0.0807, 0.3201, 0.1555], ["O", "2i", 0.1183, 0.6565, 0.4849], ["O", "2i", 0.1597, 0.4673, 0.7265], ["O", "2i", 0.1794, 0.8617, 0.6758], ["O", "2i", 0.2286, 0.6641, 0.0495], ["O", "2i", 0.3041, 0.6521, 0.2794], ["O", "2i", 0.303, 0.0415, 0.3084], ["O", "2i", 0.3214, 0.2545, 0.57], ["O", "2i", 0.3419, 0.0362, 0.0729], ["O", "2i", 0.4202, 0.1775, 0.8044], ["O", "2i", 0.4837, 0.6149, 0.6221], ["O", "2i", 0.4954, 0.5902, 0.8543]], "relaxed_in": "r²SCAN", "starting_structure": "a guess, made by putting other elements into another crystal's structure, and relaxing or resizing it with learned potentials"}, "values": {"filled_shells": {"La 5d": {"electrons_per_atom": 1.0, "centre_eV": -3.01, "lower_mark_eV": -5.2, "upper_mark_eV": -1.1}, "La 4f": {"electrons_per_atom": 0.2, "centre_eV": -1.97, "lower_mark_eV": -4.4, "upper_mark_eV": -0.6}, "W 5d": {"electrons_per_atom": 3.1, "centre_eV": -4.06, "lower_mark_eV": -5.3, "upper_mark_eV": -2.4}, "Te 5s": {"electrons_per_atom": 1.3, "centre_eV": -7.76, "lower_mark_eV": -9.6, "upper_mark_eV": -0.7}, "Te 5p": {"electrons_per_atom": 1.9, "centre_eV": -3.85, "lower_mark_eV": -5.5, "upper_mark_eV": -1.0}, "O 2p": {"electrons_per_atom": 4.8, "centre_eV": -2.32, "lower_mark_eV": -4.9, "upper_mark_eV": -0.6}}, "shares_within_0.3_eV_of_the_valence_band_top_percent": {"O 2p": 79, "Te 5s": 8, "Te 5p": 8, "La 5d": 1, "W 5d": 1, "La 4f": 1, "the rest": 3}, "shares_within_0.3_eV_of_the_conduction_band_bottom_percent": {"W 5d": 48, "O 2p": 23, "Te 5p": 15, "La 5d": 4, "La 4f": 2, "the rest": 7}, "shares_of_the_highest_filled_state_percent": {"O 2p": 75, "Te 5p": 11, "Te 5s": 10, "W 5d": 1, "the rest": 3}, "shares_of_the_lowest_empty_state_percent": {"W 5d": 53, "O 2p": 20, "Te 5p": 14, "La 5d": 4, "La 4f": 2, "the rest": 8}}, "ground_state": {"method": "r²SCAN", "program": "our DFT code", "energy_above_hull_meV_per_atom": 0, "magnetic_order": "none"}, "run_times": {"this_property": ["Our DFT code, r²SCAN single point with density of states (38 atoms, 48 k-points, 360-point k-mesh for the density of states): 5.1 min on 16 vCPUs (Intel Xeon)."]}}